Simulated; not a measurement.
{"material": "Fm-3m ZrO₂(111) on Pnma SrGd₂O₄(100)", "family": "junctions of semiconductors and insulators", "design": {"substrate": "SrGd2O4", "film": "ZrO2 Fm-3m", "fit": 1}, "method": "One abrupt interface between two stoichiometric slabs in vacuum, at 0 K, with the film strained to the substrate. Indices are on the axes of each space group's standard setting. Each crystal was relaxed beforehand in r²SCAN+rVV10 in VASP. The learned potential PET-MAD ranked its faces and endings, and with D3 chose the arrangement, and but for magnetic metals and some other magnets set the film's thinning and inner displacements and each slab's far face, which DFT holds as they are. r²SCAN+rVV10 in our DFT code (PAW, 480 eV, dipole correction) relaxed up to 6 Å on each side of the interface, and the same atoms of each slab alone, for up to three pairs of endings. The values are those of the pair with the highest work of separation less the cost of its two cuts, which is the potential's less what the bare slabs gain in DFT. Band edges are those of the unstrained bulk crystals in HSE06, plus any spin–orbit shift from r²SCAN in VASP, lined up by the atoms' potentials in each slab's middle, and followed to the interface along any field there.", "check_against_measurements": {"summary": "The valence offsets were compared with published measurements on 103 pairs, whatever face was measured, and the conduction offsets on 40, many of them derived from measured gaps. They were 0.91 and 0.93 eV off (root mean square). Half of the valence offsets were within 0.38 eV, but 19 missed by over 1 eV, and the worst by 3.9 eV. Sorted afterwards, those with a face that is said to be made neutral by a partly filled plane, or with a warning of a field, did no better than predicting no change, and those with a gap of over 6 eV were about 1.2 eV off. The work and the dipole are unchecked. About a fifth of the library was added after this comparison: most of its magnets, ordered alloys and semimetals, every crystal of over 24 atoms, and those with Pr, Nd or a noble gas.", "properties": {"valence offset": {"bar": "missed, with a mean error in a change of 0.92 eV, against a bar of 0.35 and 1.76 for predicting no change", "least_change_taken_as_resolved": "0.95 eV"}, "conduction offset": {"bar": "missed, with a mean error in a change of 0.70 eV, against a bar of 0.35 and 1.42 for predicting no change", "least_change_taken_as_resolved": "0.95 eV"}}}, "known_limit": "Where our DFT code holds a lanthanide's 4f shell in the core, it uses pslibrary's PAW files with an added f projector. That projector was set by agreement with VASP, so a repeat in VASP isn't wholly independent. Our DFT code often warns that a k-mesh, which is shifted off Γ, lacks the crystal's symmetry. For 107 bulk crystals with that warning, the HSE06 gaps were within 0.1 eV of VASP's. Its effect on the slabs is untested.", "warnings": ["The 4f electrons of Gd are held in the core, as for a trivalent atom, by pslibrary's PAW files with an added f projector that was set by agreement with VASP.", "Only those faces of SrGd₂O₄ that have small cells were tried, so it may have one of lower energy.", "Nothing tests how far the two crystals would react in time, or whether this interface could be grown. Other faces, endings or oxygen contents can give very different values."], "caution": "Some of these results are doubtful; see the notes after them.", "substrate": {"formula": "SrGd2O4", "space_group": "Pnma", "lattice_lengths_A": [10.054, 3.45, 11.98], "face": "(100)", "cells_in_the_ending": 1, "outer_planes_before_relaxing": "Sr, O at 0.4 Å, O at 1.2 Å, Gd₂O at 1.7 Å (the cut goes through a plane of Sr₂, and leaves it partly filled, with Sr)", "on_the_relaxed_bare_face": "each element's outermost atom lies at a depth of 0.0 Å for Sr, 0.2 Å for O and 1.4 Å for Gd", "hse06_gap_eV": 5.09, "r2scan_rvv10_gap_without_spin_orbit_coupling_eV": 4.07, "spin_orbit_coupling_included": true, "bare_ionisation_energy_eV": 4.86, "bare_electron_affinity_eV": -0.23}, "film": {"formula": "ZrO2", "space_group": "Fm-3m", "lattice_lengths_A": [5.081, 5.081, 5.081], "face": "(111)", "cells_in_the_ending": 1, "outer_planes_before_relaxing": "O, Zr at 0.7 Å, O at 1.5 Å, O at 2.9 Å", "on_the_relaxed_bare_face": "each element's outermost atom lies at a depth of 0.0 Å for O and 0.9 Å for Zr", "note": "The lattice lengths are the unstrained crystal's, and the bare levels the strained film's.", "hse06_gap_eV": 5.0, "r2scan_rvv10_gap_without_spin_orbit_coupling_eV": 3.89, "spin_orbit_coupling_included": true, "bare_ionisation_energy_eV": 8.09, "bare_electron_affinity_eV": 3.1}, "fit": "4 cells of ZrO₂(111) on 1 of SrGd₂O₄(100), with [10-1] along [010], in 41.3 Å² and 140 atoms; the film is strained by −3.7% and −4.0% in the plane and +4.7% along its normal", "values": {"valence_offset_eV": -1.36, "conduction_offset_eV": -1.45, "work_of_separation_J_per_m2": 1.22, "shortest_distance_across_A": 2.0, "interface_dipole_eV": 1.87, "alignment": "staggered (type II), with the lower conduction edge in ZrO₂ and the higher valence edge in SrGd₂O₄"}, "standard_errors": {}, "definitions": {"valence_offset_eV": "The film's valence edge less the substrate's.", "conduction_offset_eV": "The film's conduction edge less the substrate's.", "work_of_separation_J_per_m2": "The energy to part the interface into two relaxed slabs, with the film still strained.", "shortest_distance_across_A": "The shortest distance between an atom of the substrate and one of the film.", "interface_dipole_eV": "How far joining raises the film's levels against the substrate's, from where a common vacuum level puts them."}, "search": ["the learned potential PET-MAD, with D3's dispersion, relaxed 32 placings, and has a work of separation of 1.31 J/m² for this one", "SrGd₂O₄ ends, before relaxing and in one cell of its face, in Sr, O at 0.4 Å, O at 1.2 Å, Gd₂O at 1.7 Å (the cut goes through a plane of Sr₂, and leaves it partly filled, with Sr)", "ZrO₂ ends, before relaxing and in one cell of its face, in O, Zr at 0.7 Å, O at 1.5 Å, O at 2.9 Å", "the potential has no spin, and was given Y in place of Gd"], "other_endings": [], "bonding": "shortest distance across 2.00 Å (Zr–O, the film's atom first); contacts within 1.17 times their covalent radii and 0.7 Å of both atoms' shortest: Zr–O 2.4 per nm² at 2.00 Å, O–Sr 4.8 per nm² at 2.58 Å, O–Gd 2.4 per nm² at 2.70 Å, Zr–Sr 2.4 per nm² at 3.09 Å", "structure": {"cell_A": [[3.45, 0.0, 0.0], [0.0, 11.98, 0.0], [0.0, 0.0, 56.0]], "symbols": "Sr O O Gd Gd O O O O Gd Gd O O Sr Sr O O Gd Gd O O O O Gd Gd O O Sr Sr O O Gd Gd O O O O Gd Gd O O Sr Sr O O Gd Gd O O O O Gd Gd O O Sr O Zr O O Zr O O Zr O O Zr O O Zr O O Zr O O Zr O O Zr O O Zr O O Zr O O Zr O O Zr O O Zr O O Zr O O Zr O O Zr O O Zr O O Zr O O Zr O O Zr O O Zr O O Zr O O Zr O O Zr O O Zr O O Zr O O Zr O O Zr O", "substrate_atoms": 56, "positions_from_the_learned_potential_A": [[0.87, 7.94, 7.29], [2.59, 9.64, 7.52], [2.59, 6.23, 8.2], [0.86, 10.69, 8.73], [0.86, 4.71, 8.93], [0.86, 0.87, 8.91], [2.59, 3.56, 9.52], [0.86, 8.55, 9.71], [2.59, 11.01, 10.28], [2.59, 7.38, 10.34], [2.59, 1.35, 10.17], [0.86, 5.79, 10.8], [0.86, 2.15, 11.69], [2.59, 4.11, 12.08], [0.86, 10.27, 12.03], [2.59, 8.07, 12.42], [2.59, 11.76, 13.23], [0.86, 7.32, 13.71], [0.86, 1.35, 13.79], [0.86, 5.04, 13.81], [2.59, 2.6, 14.43], [0.86, 9.38, 14.65], [2.59, 6.94, 15.27], [2.59, 10.63, 15.29], [2.59, 4.66, 15.37], [0.86, 0.22, 15.85], [0.86, 3.84, 16.69], [0.86, 7.78, 17.05], [2.59, 1.79, 17.05], [2.59, 9.83, 17.41], [2.59, 6.21, 18.25], [0.86, 10.65, 18.73], [0.86, 4.64, 18.82], [0.86, 0.95, 18.84], [2.59, 3.39, 19.46], [0.86, 8.59, 19.67], [2.59, 11.03, 20.29], [2.59, 7.34, 20.31], [2.59, 1.33, 20.4], [0.86, 5.77, 20.88], [0.86, 2.13, 21.64], [2.59, 4.29, 22.16], [0.86, 10.12, 22.03], [2.59, 8.14, 22.4], [2.59, 11.79, 23.24], [0.86, 7.39, 23.92], [0.86, 1.38, 23.7], [0.86, 5.07, 23.97], [2.59, 2.63, 24.37], [0.86, 9.56, 24.52], [2.59, 6.97, 25.21], [2.59, 10.68, 25.18], [2.59, 4.86, 25.52], [0.86, 0.22, 25.67], [0.86, 3.74, 26.74], [2.59, 1.75, 26.63], [2.59, 2.98, 48.71], [2.59, 0.99, 47.85], [0.86, 1.98, 47.05], [2.59, 0.98, 45.62], [0.86, 1.98, 44.82], [2.59, 2.98, 44.03], [0.86, 1.98, 42.55], [2.59, 2.98, 41.76], [2.59, 0.98, 40.96], [2.59, 2.98, 39.48], [2.59, 0.98, 38.68], [0.86, 1.98, 37.89], [2.59, 0.98, 36.41], [0.86, 1.98, 35.61], [2.59, 2.98, 34.82], [0.86, 1.92, 33.42], [2.59, 3.04, 32.7], [2.59, 1.22, 31.67], [2.59, 3.2, 29.53], [2.59, 1.02, 29.62], [0.86, 1.62, 28.5], [0.87, 5.98, 48.71], [0.86, 3.98, 47.85], [2.59, 4.98, 47.05], [0.87, 3.98, 45.62], [2.59, 4.98, 44.82], [0.87, 5.98, 44.03], [2.59, 4.97, 42.55], [0.86, 5.97, 41.76], [0.86, 3.98, 40.96], [0.86, 5.97, 39.48], [0.86, 3.98, 38.68], [2.59, 4.98, 37.89], [0.86, 3.98, 36.41], [2.59, 4.97, 35.61], [0.86, 5.97, 34.82], [2.59, 5.06, 33.25], [0.86, 5.9, 32.31], [0.86, 3.84, 31.79], [0.86, 5.82, 30.06], [0.86, 4.09, 28.73], [2.59, 5.42, 28.05], [2.59, 8.97, 48.71], [2.59, 6.98, 47.85], [0.86, 7.98, 47.05], [2.59, 6.97, 45.62], [0.86, 7.97, 44.82], [2.59, 8.97, 44.03], [0.86, 7.97, 42.55], [2.59, 8.97, 41.76], [2.59, 6.97, 40.96], [2.59, 8.97, 39.48], [2.59, 6.97, 38.68], [0.86, 7.97, 37.89], [2.59, 6.97, 36.41], [0.86, 7.97, 35.61], [2.59, 8.97, 34.82], [0.86, 7.88, 33.26], [2.59, 8.91, 32.53], [2.59, 6.98, 31.54], [2.59, 9.07, 30.24], [2.59, 7.03, 29.33], [0.86, 8.07, 28.6], [0.87, 11.97, 48.71], [0.86, 9.97, 47.85], [2.59, 10.97, 47.05], [0.87, 9.97, 45.62], [2.59, 10.97, 44.82], [0.87, 11.97, 44.03], [2.59, 10.96, 42.55], [0.86, 11.96, 41.76], [0.86, 9.97, 40.96], [0.86, 11.96, 39.48], [0.86, 9.97, 38.68], [2.59, 10.97, 37.89], [0.86, 9.97, 36.41], [2.59, 10.97, 35.61], [0.86, 11.96, 34.82], [2.59, 11.04, 33.25], [0.87, 0.01, 32.57], [0.86, 9.92, 31.77], [0.87, 11.94, 30.41], [0.86, 10.01, 29.55], [2.59, 11.07, 28.56]], "relaxed_positions_A": [[0.87, 7.94, 7.29], [2.59, 9.64, 7.52], [2.59, 6.23, 8.2], [0.86, 10.69, 8.73], [0.86, 4.71, 8.93], [0.86, 0.87, 8.91], [2.59, 3.56, 9.52], [0.86, 8.55, 9.71], [2.59, 11.01, 10.28], [2.59, 7.38, 10.34], [2.59, 1.35, 10.17], [0.86, 5.79, 10.8], [0.86, 2.15, 11.69], [2.59, 4.11, 12.08], [0.86, 10.27, 12.03], [2.59, 8.07, 12.42], [2.59, 11.76, 13.23], [0.86, 7.32, 13.71], [0.86, 1.35, 13.79], [0.86, 5.04, 13.81], [2.59, 2.6, 14.43], [0.86, 9.38, 14.65], [2.59, 6.94, 15.27], [2.59, 10.63, 15.29], [2.59, 4.66, 15.37], [0.86, 0.22, 15.85], [0.86, 3.84, 16.69], [0.86, 7.78, 17.05], [2.59, 1.79, 17.05], [2.59, 9.83, 17.41], [2.59, 6.21, 18.25], [0.86, 10.65, 18.73], [0.86, 4.64, 18.82], [0.86, 0.95, 18.84], [2.59, 3.39, 19.46], [0.86, 8.59, 19.67], [2.59, 11.03, 20.29], [2.59, 7.34, 20.31], [2.59, 1.33, 20.4], [0.86, 5.77, 20.88], [0.86, 2.2, 21.68], [2.59, 4.28, 22.12], [0.86, 10.12, 22.02], [2.59, 8.16, 22.42], [2.59, 11.78, 23.27], [0.86, 7.37, 23.9], [0.86, 1.38, 23.73], [0.86, 5.03, 23.99], [2.59, 2.62, 24.46], [0.86, 9.54, 24.52], [2.59, 6.97, 25.25], [2.59, 10.65, 25.21], [2.59, 4.83, 25.53], [0.86, 0.22, 25.75], [0.86, 3.71, 26.85], [2.59, 1.72, 26.69], [2.59, 2.98, 48.82], [2.59, 0.99, 47.96], [0.86, 1.99, 47.16], [2.59, 0.99, 45.72], [0.86, 1.98, 44.93], [2.59, 2.98, 44.14], [0.86, 1.98, 42.66], [2.59, 2.98, 41.86], [2.59, 0.98, 41.07], [2.59, 2.98, 39.59], [2.59, 0.98, 38.79], [0.86, 1.98, 38.0], [2.59, 0.98, 36.51], [0.86, 1.98, 35.72], [2.59, 2.98, 34.93], [0.86, 1.93, 33.53], [2.59, 3.05, 32.79], [2.59, 1.22, 31.77], [2.59, 3.19, 29.65], [2.59, 1.03, 29.7], [0.86, 1.62, 28.6], [0.87, 5.98, 48.82], [0.86, 3.98, 47.96], [2.59, 4.98, 47.16], [0.87, 3.98, 45.72], [2.59, 4.98, 44.93], [0.87, 5.98, 44.14], [2.59, 4.98, 42.66], [0.86, 5.98, 41.86], [0.86, 3.98, 41.07], [0.86, 5.97, 39.59], [0.86, 3.98, 38.79], [2.59, 4.98, 38.0], [0.86, 3.98, 36.51], [2.59, 4.98, 35.72], [0.86, 5.98, 34.93], [2.59, 5.07, 33.35], [0.86, 5.9, 32.37], [0.86, 3.84, 31.88], [0.86, 5.83, 30.17], [0.86, 4.07, 28.81], [2.59, 5.41, 28.16], [2.59, 8.97, 48.82], [2.59, 6.98, 47.96], [0.86, 7.98, 47.16], [2.59, 6.98, 45.72], [0.86, 7.97, 44.93], [2.59, 8.97, 44.14], [0.86, 7.97, 42.66], [2.59, 8.97, 41.86], [2.59, 6.97, 41.07], [2.59, 8.97, 39.59], [2.59, 6.97, 38.79], [0.86, 7.97, 38.0], [2.59, 6.97, 36.51], [0.86, 7.97, 35.72], [2.59, 8.97, 34.93], [0.86, 7.87, 33.37], [2.59, 8.91, 32.6], [2.59, 6.99, 31.63], [2.59, 9.07, 30.34], [2.59, 7.02, 29.41], [0.86, 8.07, 28.68], [0.87, 11.97, 48.82], [0.86, 9.98, 47.96], [2.59, 10.97, 47.16], [0.87, 9.97, 45.72], [2.59, 10.97, 44.93], [0.87, 11.97, 44.14], [2.59, 10.97, 42.66], [0.86, 11.97, 41.86], [0.86, 9.97, 41.07], [0.86, 11.96, 39.59], [0.86, 9.97, 38.79], [2.59, 10.97, 38.0], [0.86, 9.97, 36.51], [2.59, 10.97, 35.72], [0.86, 11.97, 34.93], [2.59, 11.05, 33.36], [0.86, 0.01, 32.65], [0.86, 9.92, 31.88], [0.86, 11.93, 30.51], [0.86, 10.02, 29.61], [2.59, 11.07, 28.66]], "largest_force_eV_per_A": 0.079}, "notes_on_the_results": {"warnings": ["SrGd₂O₄'s bare levels, and so the dipole, are those of its partly filled plane, and may be far from a real surface's. So may the line-up, where the crystals hardly bond.", "In the slab of ZrO₂, the elements' potentials have shifted from the bulk's by amounts that differ by 0.34 eV, and their mean places its edges."]}, "run_times": ["structure search with the learned potential PET-MAD and D3 (140 atoms): 319 s on 16 vCPUs (AMD EPYC).", "r²SCAN+rVV10 potentials and edges of a bulk crystal in our DFT code (28 atoms): 7 s on 16 vCPUs (AMD EPYC).", "HSE06 band edges of a bulk crystal in our DFT code (28 atoms): 85 s on 60 vCPUs (AMD EPYC).", "r²SCAN+rVV10 potentials and edges of a bulk crystal in our DFT code (3 atoms): 3 s on 16 vCPUs (AMD EPYC).", "HSE06 band edges of a bulk crystal in our DFT code (3 atoms): 7 s on 16 vCPUs (Intel Xeon).", "r²SCAN+rVV10 relaxation of a slab in our DFT code, 2 runs (56 to 140 atoms): 304 to 2,388 s each on 16 vCPUs (Intel Xeon).", "r²SCAN+rVV10 single point of a slab in our DFT code, 2 runs (56 to 140 atoms): 54 to 644 s each on 16 vCPUs (AMD EPYC, Intel Xeon).", "r²SCAN+rVV10 relaxation of a slab in our DFT code (84 atoms): 113 s on 16 vCPUs (Intel Xeon).", "r²SCAN+rVV10 single point of a slab in our DFT code (84 atoms): 38 s on 16 vCPUs (Intel Xeon)."]}